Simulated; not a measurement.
{"series": "Au clusters on bare RuO₂(110)", "what_changes": "the number of atoms", "about": "These values are gathered from the members' own records, and the series may have further members that aren't given here. A pair of members is compared in the methods that have both. The methods disagree on it if two put it in opposite orders, each by more than any stated margin, and it's otherwise too close to tell if one is within that margin. Signs are counted likewise. A percentage is null where the mean size is within the margin. Agreement between methods doesn't show that they're right.", "quantities": [{"quantity": "heaped less flat, for the whole cluster (positive if flat is lower), in eV", "methods_and_checks": ["Slab DFT in our DFT code, on the lowest flat and heaped clusters that a search with learned potentials and DFT found. Each semilocal method relaxed those, and any hybrid's or VASP's values are single points. A positive binding is a gain. One that breaks or much stretches a bond of the slab counts as reacted, and is used only where no other was found, or where most clusters react. A cluster is heaped if an atom sits on top of others, or stands over 1.2 Å above one and clearly further from the slab, so an upright one counts. Any other is called flat, and can be tilted, puckered or even three-dimensional. Either may be a saddle. This method missed our own marks against measurements. In r²SCAN+rVV10, dimers' binding on metals had a median error of 47% (0.09 eV; always guessing the measured median gives 34%), too strong in 6 of 14, with the right sign in 10 of 11 changes over 0.1 eV. Lone atoms' binding, nearly all on metals, had a median error of 26% (0.53 eV; always guessing the measured median gives 15%), too strong in 21 of 26, with the right sign in 48 of 62 changes over 0.1 eV. Whether the flat cluster of six is the lower gave the observed wetting in 50 of 59 pairs, and wrongly said 'wets' in 9 and 'does not wet' in 0, while guessing that metals alone are wetted gets 50. No nitride, silica or passivated face was among these. The search can miss a form's lowest cluster, and the slab, its mesh or a sheet's cell can be too small. A search of twice the effort from another seed, on 25 random pairs whose surface mostly stays intact, ended over 0.1 eV lower for 8 of 129 structures and as much higher for 1 (by at most 1.2 eV, or 11% of that one's binding against free atoms). It found 6 forms that the first hadn't, and missed 3. With a denser mesh (and a metal one layer thicker) or a wider sheet, the binding per atom of 12 clusters of four against free atoms moved by at most 0.09 eV (2%). Heaped less flat moved by at most 0.11 eV (10% of its mean size), but for one case whose new search missed the lowest heap, by 2.0 eV."], "members": [{"member": "2 atoms", "note": "In RPBE its lone adatom is another, from a wider search. Its own record lists doubts.", "PBEsol": 1.42, "r²SCAN+rVV10": 1.32, "RPBE": 0.86}, {"member": "3 atoms", "note": "In RPBE its lone adatom is another, from a wider search. Its own record lists doubts.", "PBEsol": -0.22, "r²SCAN+rVV10": -0.1, "RPBE": -0.6}, {"member": "4 atoms", "note": "In RPBE its lone adatom is another, from a wider search. Its own record lists doubts.", "PBEsol": 0.28, "r²SCAN+rVV10": 0.35, "RPBE": -0.21}, {"member": "5 atoms", "note": "In RPBE its lone adatom is another, from a wider search. Its own record lists doubts.", "PBEsol": -0.2, "r²SCAN+rVV10": 0.11, "RPBE": -0.06}, {"member": "6 atoms", "note": "In RPBE its lone adatom is another, from a wider search. Its own record lists doubts.", "PBEsol": -0.18, "r²SCAN+rVV10": 0.01, "RPBE": -0.78}], "agreement": {"margin": 0.05, "all methods": {"on_each_member's_sign": {"agree": 2, "disagree": 2, "too_close_to_tell": 1}, "on_each_pair's_order": {"agree": 6, "disagree": 2, "too_close_to_tell": 2}}, "r²SCAN+rVV10 against PBEsol": {"on_each_member's_sign": {"agree": 3, "disagree": 1, "too_close_to_tell": 1}, "on_each_pair's_order": {"agree": 7, "disagree": 0, "too_close_to_tell": 3}, "mean_difference": 0.118, "mean_absolute_difference_as_percent_of_the_mean_size": 34.3, "mean_absolute_difference_in_changes_between_members_as_percent_of_their_mean_size": 25.0}, "RPBE against PBEsol": {"on_each_member's_sign": {"agree": 4, "disagree": 1}, "on_each_pair's_order": {"agree": 6, "disagree": 1, "too_close_to_tell": 3}, "mean_difference": -0.378, "mean_absolute_difference_as_percent_of_the_mean_size": 94.3, "mean_absolute_difference_in_changes_between_members_as_percent_of_their_mean_size": 44.1}}}, {"quantity": "binding of the last atom, against a lone adatom, in eV", "methods_and_checks": ["Slab DFT in our DFT code, on the lowest flat and heaped clusters that a search with learned potentials and DFT found. Each semilocal method relaxed those, and any hybrid's or VASP's values are single points. A positive binding is a gain. One that breaks or much stretches a bond of the slab counts as reacted, and is used only where no other was found, or where most clusters react. A cluster is heaped if an atom sits on top of others, or stands over 1.2 Å above one and clearly further from the slab, so an upright one counts. Any other is called flat, and can be tilted, puckered or even three-dimensional. Either may be a saddle. This method missed our own marks against measurements. In r²SCAN+rVV10, dimers' binding on metals had a median error of 47% (0.09 eV; always guessing the measured median gives 34%), too strong in 6 of 14, with the right sign in 10 of 11 changes over 0.1 eV. Lone atoms' binding, nearly all on metals, had a median error of 26% (0.53 eV; always guessing the measured median gives 15%), too strong in 21 of 26, with the right sign in 48 of 62 changes over 0.1 eV. Whether the flat cluster of six is the lower gave the observed wetting in 50 of 59 pairs, and wrongly said 'wets' in 9 and 'does not wet' in 0, while guessing that metals alone are wetted gets 50. No nitride, silica or passivated face was among these. The search can miss a form's lowest cluster, and the slab, its mesh or a sheet's cell can be too small. A search of twice the effort from another seed, on 25 random pairs whose surface mostly stays intact, ended over 0.1 eV lower for 8 of 129 structures and as much higher for 1 (by at most 1.2 eV, or 11% of that one's binding against free atoms). It found 6 forms that the first hadn't, and missed 3. With a denser mesh (and a metal one layer thicker) or a wider sheet, the binding per atom of 12 clusters of four against free atoms moved by at most 0.09 eV (2%). Heaped less flat moved by at most 0.11 eV (10% of its mean size), but for one case whose new search missed the lowest heap, by 2.0 eV."], "members": [{"member": "2 atoms", "note": "In RPBE its lone adatom is another, from a wider search. Its own record lists doubts.", "PBEsol": 1.67, "r²SCAN+rVV10": 1.72, "RPBE": 1.18}, {"member": "3 atoms", "note": "In RPBE its lone adatom is another, from a wider search. Its own record lists doubts.", "PBEsol": 1.01, "r²SCAN+rVV10": 0.99, "RPBE": 1.13}, {"member": "4 atoms", "note": "In RPBE its lone adatom is another, from a wider search. Its own record lists doubts.", "PBEsol": 1.19, "r²SCAN+rVV10": 1.36, "RPBE": 0.34}, {"member": "5 atoms", "note": "In RPBE its lone adatom is another, from a wider search. Its own record lists doubts.", "PBEsol": 1.4, "r²SCAN+rVV10": 1.54, "RPBE": 0.98}, {"member": "6 atoms", "note": "In RPBE its lone adatom is another, from a wider search. Its own record lists doubts.", "PBEsol": 1.07, "r²SCAN+rVV10": 1.13, "RPBE": 1.1}], "agreement": {"margin": 0.05, "all methods": {"on_each_member's_sign": {"agree": 5, "disagree": 0}, "on_each_pair's_order": {"agree": 4, "disagree": 4, "too_close_to_tell": 2}}, "r²SCAN+rVV10 against PBEsol": {"on_each_member's_sign": {"agree": 5, "disagree": 0}, "on_each_pair's_order": {"agree": 10, "disagree": 0}, "mean_difference": 0.08, "mean_absolute_difference_as_percent_of_the_mean_size": 6.9, "mean_absolute_difference_in_changes_between_members_as_percent_of_their_mean_size": 28.5}, "RPBE against PBEsol": {"on_each_member's_sign": {"agree": 5, "disagree": 0}, "on_each_pair's_order": {"agree": 4, "disagree": 4, "too_close_to_tell": 2}, "mean_difference": -0.322, "mean_absolute_difference_as_percent_of_the_mean_size": 30.1, "mean_absolute_difference_in_changes_between_members_as_percent_of_their_mean_size": 149.1}}}, {"quantity": "energy per atom over the bulk metal, in eV", "methods_and_checks": ["Slab DFT in our DFT code, on the lowest flat and heaped clusters that a search with learned potentials and DFT found. Each semilocal method relaxed those, and any hybrid's or VASP's values are single points. A positive binding is a gain. One that breaks or much stretches a bond of the slab counts as reacted, and is used only where no other was found, or where most clusters react. A cluster is heaped if an atom sits on top of others, or stands over 1.2 Å above one and clearly further from the slab, so an upright one counts. Any other is called flat, and can be tilted, puckered or even three-dimensional. Either may be a saddle. This method missed our own marks against measurements. In r²SCAN+rVV10, dimers' binding on metals had a median error of 47% (0.09 eV; always guessing the measured median gives 34%), too strong in 6 of 14, with the right sign in 10 of 11 changes over 0.1 eV. Lone atoms' binding, nearly all on metals, had a median error of 26% (0.53 eV; always guessing the measured median gives 15%), too strong in 21 of 26, with the right sign in 48 of 62 changes over 0.1 eV. Whether the flat cluster of six is the lower gave the observed wetting in 50 of 59 pairs, and wrongly said 'wets' in 9 and 'does not wet' in 0, while guessing that metals alone are wetted gets 50. No nitride, silica or passivated face was among these. The search can miss a form's lowest cluster, and the slab, its mesh or a sheet's cell can be too small. A search of twice the effort from another seed, on 25 random pairs whose surface mostly stays intact, ended over 0.1 eV lower for 8 of 129 structures and as much higher for 1 (by at most 1.2 eV, or 11% of that one's binding against free atoms). It found 6 forms that the first hadn't, and missed 3. With a denser mesh (and a metal one layer thicker) or a wider sheet, the binding per atom of 12 clusters of four against free atoms moved by at most 0.09 eV (2%). Heaped less flat moved by at most 0.11 eV (10% of its mean size), but for one case whose new search missed the lowest heap, by 2.0 eV."], "members": [{"member": "2 atoms", "note": "In RPBE its lone adatom is another, from a wider search. Its own record lists doubts.", "PBEsol": 1.02, "r²SCAN+rVV10": 1.08, "RPBE": 0.72}, {"member": "3 atoms", "note": "In RPBE its lone adatom is another, from a wider search. Its own record lists doubts.", "PBEsol": 0.96, "r²SCAN+rVV10": 1.04, "RPBE": 0.54}, {"member": "4 atoms", "note": "In RPBE its lone adatom is another, from a wider search. Its own record lists doubts.", "PBEsol": 0.88, "r²SCAN+rVV10": 0.92, "RPBE": 0.65}, {"member": "5 atoms", "note": "In RPBE its lone adatom is another, from a wider search. Its own record lists doubts.", "PBEsol": 0.8, "r²SCAN+rVV10": 0.82, "RPBE": 0.58}, {"member": "6 atoms", "note": "In RPBE its lone adatom is another, from a wider search. Its own record lists doubts.", "PBEsol": 0.79, "r²SCAN+rVV10": 0.82, "RPBE": 0.52}], "agreement": {"margin": 0.04, "all methods": {"on_each_member's_sign": {"agree": 5, "disagree": 0}, "on_each_pair's_order": {"agree": 5, "disagree": 1, "too_close_to_tell": 4}}, "r²SCAN+rVV10 against PBEsol": {"on_each_member's_sign": {"agree": 5, "disagree": 0}, "on_each_pair's_order": {"agree": 8, "disagree": 0, "too_close_to_tell": 2}, "mean_difference": 0.046, "mean_absolute_difference_as_percent_of_the_mean_size": 5.2, "mean_absolute_difference_in_changes_between_members_as_percent_of_their_mean_size": 24.2}, "RPBE against PBEsol": {"on_each_member's_sign": {"agree": 5, "disagree": 0}, "on_each_pair's_order": {"agree": 6, "disagree": 1, "too_close_to_tell": 3}, "mean_difference": -0.288, "mean_absolute_difference_as_percent_of_the_mean_size": 32.4, "mean_absolute_difference_in_changes_between_members_as_percent_of_their_mean_size": 75.8}}}]}